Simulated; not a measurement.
{"subject": "Diffusion of C as an interstitial along the coincidence interface of tetragonal MoSi2(110) with N-terminated wurtzite AlN(000-1)", "series": ["Interstitials diffusing along the coincidence interface of tetragonal MoSi2(110) with N-terminated wurtzite AlN(000-1), in which the moving element changes", "Diffusion of C as an interstitial along interfaces of MoSi2 (C11b), in which the liner or cap changes"], "method": "Plane-wave PAW r²SCAN, at a cutoff of 510 eV, with no spin–orbit coupling, zero-point energy, tunnelling or entropy. The periodic cell has 153 sites and one defect, 9.0 Å from its images. Its size is fixed, as are the atoms at its second interface, 15.7 Å away through the MoSi2 and 10.5 Å on the other side. The perfect crystal's cell has 81 sites, and meshes that are about as dense. The perfect crystal's lowest form, and another that our calculation of its segregation found, were also relaxed in r²SCAN in a cell of 432 sites, where that method puts the other one lower. That changes its lowest energy by -0.12 eV in r²SCAN, -0.04 eV in PBEsol and -0.03 eV in RPBE, and the segregation energies count from there. The perfect crystal's barriers are still the smaller cell's. A learned potential proposed the defect's forms and the hops between them, some of several atoms at once, from 4.5 Å into the MoSi2, where heights are negative, to 1.0 Å beyond the interface. The guest wasn't tried on the sites of the AlN or inside that, where it may lie lower. An optimiser of ours then relaxed on r²SCAN's forces the forms that might be lowest, and the forms and saddles of the lowest routes, aiming at 0.03 eV/Å, on 6 k-points and with a Gaussian smearing of 0.25 eV. Those runs had no spin. Hops in which atoms pass from site to site in a ring round the cell, or that take an antisite about half its width from the rest of the defect, were left out. Each relaxed hop was traced from end to end, in steps that move no atom by more than about 1 Å, so a short one may have no points but its ends and its top. No frequencies were calculated. Each energy is a single point on 30 k-points, with a search for lower electronic states, extrapolated from a smearing of 0.15 eV. There the program solves a few k-points and interpolates to the rest, and the search's trials take a coarser mesh. The other methods are such single points on r²SCAN's deciding structures, on 30 k-points, scaled to their own volume of MoSi2: PBEsol (480 eV, lengths × 0.9978) and RPBE (480 eV, lengths × 1.0101). Lengths, charges and moments are r²SCAN's. A route is a chain of hops that carries C on without end, at least partly along the named direction, and its migration barrier is its highest point over that defect's lowest form. Each migration barrier counts from the lowest state in its own cell, so where the interface binds the mover it can have a higher one than the crystal and still carry more.", "known_errors": "In random cases without a gap, a second search, twice as hard and on another potential, changed the easiest direction's value by 0.03 eV on average (2% of the mean value), and by over 0.1 eV in 4 of 32, and the other direction's by 0.02 eV on average (1% of the mean value), and by over 0.1 eV in 3 of 32. In tests, mostly of metals' grain boundaries, a new search in a cell of about twice the area changed the easiest direction's value by 0.15 eV on average (8% of the mean value), and by over 0.1 eV in 7 of 12, and the other direction's by 0.13 eV on average (6% of the mean value), and by over 0.1 eV in 3 of 11. One ordered boundary or interface at 0 K isn't a real one, which is more disordered and has many routes. In MoSi2 and WSi2 a defect's energy can converge slowly with the cell's size. So a weak binding's sign may differ at a lower coverage. ", "lab_check": "This sort missed its lab check, of activation energies along wires' interfaces. Differences between liners or caps were off by 0.39 eV, or 128% of their measured size. Real liners and caps are often amorphous, and ours are crystals.", "clean_interface": {"method": "r²SCAN", "surface_cells_of_wire_and_partner": [4, 9], "angle_between_their_shortest_lattice_vectors_deg": 0.1, "wire_strain_percent": 0, "partner_principal_strains_percent": [-2.8, -3.1], "wire_thickness_A": 15.7, "partner_thickness_A": 10.5, "wire_atoms_in_a_full_layer": 12, "wire_atoms_added_at_the_interface": 9, "wires_outer_layers": [{"atoms": 9, "spacing_from_the_partners_first_layer_A": 1.87}], "pairs_across_the_interface": {"Mo-Al": {"shortest_A": 3.15, "within_3.3_A": {"pairs_per_nm2": 9.9, "mean_A": 3.2}}, "Mo-N": {"shortest_A": 2.15, "within_2.7_A": {"pairs_per_nm2": 4.2, "mean_A": 2.19}}, "Si-Al": {"shortest_A": 2.7, "within_2.78_A": {"pairs_per_nm2": 2.8, "mean_A": 2.71}}, "Si-N": {"shortest_A": 1.78, "within_2.18_A": {"pairs_per_nm2": 8.5, "mean_A": 1.81}}}, "work_of_parting_one_layer_within_the_wire_J_m2": 3.26, "found_by": "learned potentials' searches over translations and the number of the wire's formula units, with the lowest forms relaxed in r²SCAN. The orientation and termination were chosen, and the interface was kept sharp."}, "in_the_perfect_crystal": [{"defect": "C as an interstitial", "searched": {"PET-MAD": {"starts": 30, "forms": 3, "paths": 85}, "r²SCAN": {"forms": 2, "paths": 3, "further_tops_looked_at": 8}}, "forms": [{"form": "A", "C": {"neighbours_A": {"Si": [1.84, 1.84, 1.95], "Mo": [2.03, 2.19]}, "next_atom_beyond_those_A": 2.4, "Voronoi_volume_A3": 8.4, "Bader_charge_e": -2.57}, "over_the_lowest_form_eV": {"r²SCAN": 0.0}}, {"form": "B", "C": {"neighbours_A": {"Si": [1.95, 1.95, 1.95, 1.96]}, "next_atom_beyond_those_A": 2.53, "Voronoi_volume_A3": 8.8, "Bader_charge_e": -2.68}, "over_the_lowest_form_eV": {"r²SCAN": 0.36}}], "main_hops": [{"hop": 1, "between_forms": ["B", "B"], "atoms_that_move_A": [["C", 3.94]], "C_at_the_top": {"neighbours_A": {"Si": [1.81, 1.91], "Mo": [2.0, 2.0]}, "next_atom_beyond_those_A": 2.49, "Voronoi_volume_A3": 8.7, "Bader_charge_e": -2.14}, "top_over_its_two_ends_eV": {"r²SCAN": [0.16, 0.16]}, "top_over_the_lowest_form_eV": {"r²SCAN": 0.52}}], "lowest_route_in_any_direction": {"hops_in_a_repeat": 2, "repeat_A": 7.82, "highest_hop": 1, "migration_barrier_eV": {"r²SCAN": 0.52, "PBEsol": 0.4, "RPBE": 0.36}}}], "at_the_interface": [{"defect": "C as an interstitial", "searched": {"PET-MAD": {"starts": 224, "forms": 119, "paths": 491}, "r²SCAN": {"forms": 16, "paths": 11, "further_tops_looked_at": 48}}, "forms": [{"form": "A", "C": {"height_A": -1.75, "neighbours_A": {"Si": [2.01, 2.01, 2.05, 2.09]}, "next_atom_beyond_those_A": 2.57, "Voronoi_volume_A3": 12.0, "Bader_charge_e": -2.37}, "over_the_lowest_form_eV": {"r²SCAN": 0.0}}, {"form": "B", "C": {"height_A": -1.49, "neighbours_A": {"Si": [1.78, 1.88, 1.93]}, "next_atom_beyond_those_A": 2.32, "Voronoi_volume_A3": 10.9, "Bader_charge_e": -2.54}, "over_the_lowest_form_eV": {"r²SCAN": 0.08}}, {"form": "C", "C": {"height_A": -1.66, "neighbours_A": {"Si": [1.9, 1.95, 1.97, 2.0], "Mo": [2.42]}, "next_atom_beyond_those_A": 2.95, "Voronoi_volume_A3": 11.1, "Bader_charge_e": -2.63}, "over_the_lowest_form_eV": {"r²SCAN": 0.09}}, {"form": "D", "C": {"height_A": -1.67, "neighbours_A": {"Si": [1.9, 1.95, 1.97, 1.99]}, "next_atom_beyond_those_A": 2.44, "Voronoi_volume_A3": 11.1, "Bader_charge_e": -2.63}, "over_the_lowest_form_eV": {"r²SCAN": 0.2}}, {"form": "E", "C": {"height_A": -1.4, "neighbours_A": {"Si": [1.95, 2.0, 2.04, 2.07], "Mo": [2.45]}, "next_atom_beyond_those_A": 2.89, "Voronoi_volume_A3": 11.6, "Bader_charge_e": -2.43}, "over_the_lowest_form_eV": {"r²SCAN": 0.43}}, {"form": "F", "C": {"height_A": -1.63, "neighbours_A": {"Si": [1.9, 1.96, 1.98, 2.01], "Mo": [2.37]}, "next_atom_beyond_those_A": 2.98, "Voronoi_volume_A3": 11.1, "Bader_charge_e": -2.62}, "over_the_lowest_form_eV": {"r²SCAN": 0.55}}, {"form": "G", "C": {"height_A": -1.64, "neighbours_A": {"Si": [1.91, 1.97, 1.98, 2.01], "Mo": [2.39]}, "next_atom_beyond_those_A": 2.98, "Voronoi_volume_A3": 11.1, "Bader_charge_e": -2.62}, "over_the_lowest_form_eV": {"r²SCAN": 0.59}}, {"form": "H", "C": {"height_A": -1.83, "neighbours_A": {"Si": [1.95, 2.02, 2.07, 2.11]}, "next_atom_beyond_those_A": 2.58, "Voronoi_volume_A3": 12.1, "Bader_charge_e": -2.38}, "over_the_lowest_form_eV": {"r²SCAN": 0.8}}, {"form": "I", "C": {"height_A": -1.84, "neighbours_A": {"Si": [1.93, 2.02, 2.1, 2.11]}, "next_atom_beyond_those_A": 2.59, "Voronoi_volume_A3": 12.1, "Bader_charge_e": -2.36}, "over_the_lowest_form_eV": {"r²SCAN": 0.88}}], "main_hops": [{"hop": 1, "between_forms": ["D", "G"], "atoms_that_move_A": [["C", 1.52]], "C_at_the_top": {"height_A": -1.54, "neighbours_A": {"Si": [1.84, 1.9, 1.9]}, "next_atom_beyond_those_A": 2.43, "Voronoi_volume_A3": 11.4, "Bader_charge_e": -2.48}, "top_over_its_two_ends_eV": {"r²SCAN": [0.64, 0.25]}, "top_over_the_lowest_form_eV": {"r²SCAN": 0.83}}, {"hop": 2, "between_forms": ["I", "F"], "atoms_that_move_A": [["C", 0.9]], "C_at_the_top": {"height_A": -1.84, "neighbours_A": {"Si": [1.93, 2.02, 2.1, 2.11]}, "next_atom_beyond_those_A": 2.59, "Voronoi_volume_A3": 12.1, "Bader_charge_e": -2.36}, "top": "Its higher end, as no barrier was found between the two.", "top_over_its_two_ends_eV": {"r²SCAN": [0.0, 0.34]}, "top_over_the_lowest_form_eV": {"r²SCAN": 0.88}}, {"hop": 3, "between_forms": ["E", "H"], "atoms_that_move_A": [["C", 1.27]], "C_at_the_top": {"height_A": -1.55, "neighbours_A": {"Si": [1.88, 1.93, 1.95]}, "next_atom_beyond_those_A": 2.54, "Voronoi_volume_A3": 12.1, "Bader_charge_e": -2.33, "moment_muB": 0.16}, "top_over_its_two_ends_eV": {"r²SCAN": [0.69, 0.32]}, "top_over_the_lowest_form_eV": {"r²SCAN": 1.12}}, {"hop": 4, "between_forms": ["I", "A"], "atoms_that_move_A": [["C", 2.03]], "C_at_the_top": {"height_A": -1.54, "neighbours_A": {"Si": [1.89, 1.91, 1.93]}, "next_atom_beyond_those_A": 2.61, "Voronoi_volume_A3": 12.2, "Bader_charge_e": -2.33}, "top_over_its_two_ends_eV": {"r²SCAN": [0.28, 1.17]}, "top_over_the_lowest_form_eV": {"r²SCAN": 1.17}}], "lowest_route_along_[-111]": {"hops_in_a_repeat": 8, "repeat_A": {"[-111]": 4.5, "the normal to [-111]": 7.84}, "highest_hop": 4, "migration_barrier_eV": {"r²SCAN": 1.17, "PBEsol": 1.17, "RPBE": 1.04}}, "lowest_route_along_the_normal_to_[-111]": {"hops_in_a_repeat": 8, "repeat_A": {"[-111]": 4.5, "the normal to [-111]": 7.84}, "highest_hop": 4, "migration_barrier_eV": {"r²SCAN": 1.17, "PBEsol": 1.17, "RPBE": 1.04}}}], "result": {"in the perfect crystal": {"migration_barrier_eV": {"r²SCAN": 0.52, "PBEsol": 0.4, "RPBE": 0.36}}, "along [-111]": {"migration_barrier_eV": {"r²SCAN": 1.17, "PBEsol": 1.17, "RPBE": 1.04}}, "along the normal to [-111]": {"migration_barrier_eV": {"r²SCAN": 1.17, "PBEsol": 1.17, "RPBE": 1.04}}, "segregation_energy_eV_negative_if_bound": {"r²SCAN": -3.57, "PBEsol": -3.34, "RPBE": -3.15}, "easiest_top_over_the_lowest_state_in_the_perfect_crystal_eV": {"r²SCAN": -2.41, "PBEsol": -2.17, "RPBE": -2.11}, "easiest_direction_less_the_perfect_crystal_eV": {"r²SCAN": 0.65, "PBEsol": 0.77, "RPBE": 0.68}, "agreement": "The methods agree on the sign. In r²SCAN, PBEsol and RPBE the migration barrier is higher along the interface. They span 0.12 eV, or 16% of the largest.", "with_the_segregation_energy_counted": {"about": "That difference plus the segregation energy is the change in the activation energy of the flux that this defect carries, while it's dilute and in equilibrium with the perfect crystal. A strongly bound one soon fills its sites, and then gains less. Another defect may carry more.", "easiest_direction_less_the_perfect_crystal_eV": {"r²SCAN": -2.93, "PBEsol": -2.57, "RPBE": -2.47}, "agreement": "The methods agree on the sign. In r²SCAN, PBEsol and RPBE that flux has a lower activation energy along the interface. They span 0.46 eV, or 16% of the largest."}, "log10_rates": {"about": "The common logarithm of (kT/h) exp(−E/kT), per second, with that migration barrier as E. The prefactor is assumed, and entropies and correlation are left out, so it may be off by a few powers of ten. It's for a defect that is already there.", "at_100_C": {"easiest direction": {"r²SCAN": -2.9, "PBEsol": -2.9, "RPBE": -1.2, "spread": 1.7}, "perfect crystal": {"r²SCAN": 5.9, "PBEsol": 7.5, "RPBE": 8.0, "spread": 2.1}}, "at_400_C": {"easiest direction": {"r²SCAN": 4.4, "PBEsol": 4.4, "RPBE": 5.4, "spread": 1.0}, "perfect crystal": {"r²SCAN": 9.3, "PBEsol": 10.2, "RPBE": 10.5, "spread": 1.2}}}}, "structures": {"of": "C as an interstitial, at the interface, relaxed in r²SCAN", "cell_A": [[9.0347, 0.0, 0.0], [4.4959, 7.8367, 0.0], [1.1527, 0.6486, 26.192]], "interface_at_z_A": 13.1, "symbols": "Mo Si Si Mo Si Si Mo Si Si Mo Si Si N N N N N N N N N Al Al Al Al Al Al Al Al Al Mo Si Si Mo Si Si Mo Si Si Mo Si Si Mo Si Si Mo Si Si Mo Si Si Mo Si Si Mo Si Si Mo Si Si Mo Si Si Mo Si Si Mo Si Si Mo Si Si Mo Si Si Mo Si Si Mo Si Si Mo Si Si Mo Si Si Mo Si Si N N N N N N N N N Al Al Al Al Al Al Al Al Al N N N N N N N N N Al Al Al Al Al Al Al Al Al N N N N N N N N N Al Al Al Al Al Al Al Al Al Si Si Mo Si Si Si Si Mo Mo C", "lowest_form_A": [[9.97, 1.0, 24.8], [3.21, 2.31, 24.91], [9.95, 3.62, 24.79], [5.44, 1.0, 24.95], [7.7, 2.29, 24.82], [5.39, 3.58, 24.9], [12.21, 4.9, 24.95], [5.43, 6.22, 24.81], [12.15, 7.5, 24.74], [7.68, 4.9, 24.84], [9.95, 6.22, 24.81], [7.7, 7.52, 24.8], [4.28, 1.22, 21.63], [5.8, 3.82, 21.65], [7.31, 6.45, 21.56], [7.33, 1.23, 21.64], [8.83, 3.82, 21.56], [10.3, 6.43, 21.68], [10.33, 1.21, 21.51], [11.82, 3.8, 21.62], [13.35, 6.43, 21.63], [4.3, 2.95, 22.34], [5.85, 5.56, 22.3], [7.25, 8.18, 22.23], [7.34, 3.0, 22.3], [8.76, 5.53, 22.29], [10.31, 8.2, 22.34], [10.3, 2.91, 22.22], [11.84, 5.55, 22.33], [13.35, 8.19, 22.27], [5.4, 6.22, 0.88], [7.66, 7.52, 0.87], [0.88, 0.98, 0.87], [9.93, 6.22, 0.91], [12.19, 7.54, 0.82], [5.41, 0.99, 0.87], [3.15, 2.3, 0.95], [5.42, 3.61, 0.87], [3.14, 4.91, 0.87], [7.67, 2.3, 0.88], [9.93, 3.61, 0.87], [7.65, 4.9, 0.84], [6.54, 4.26, 3.15], [8.8, 5.57, 3.12], [6.52, 6.86, 3.13], [11.06, 4.26, 3.16], [4.29, 5.58, 3.12], [11.04, 6.87, 3.12], [4.29, 0.34, 3.16], [6.56, 1.66, 3.12], [4.28, 2.95, 3.14], [8.8, 0.34, 3.14], [2.03, 1.65, 3.14], [8.78, 2.95, 3.12], [7.68, 2.29, 5.4], [9.94, 3.61, 5.37], [7.65, 4.9, 5.39], [3.16, 2.31, 5.41], [5.43, 3.62, 5.39], [3.14, 4.91, 5.37], [9.92, 6.22, 5.41], [12.19, 7.53, 5.39], [5.41, 0.99, 5.37], [5.4, 6.23, 5.4], [7.67, 7.53, 5.38], [0.88, 0.99, 5.39], [8.81, 0.34, 7.69], [2.04, 1.66, 7.64], [8.78, 2.95, 7.65], [4.29, 0.34, 7.64], [6.58, 1.67, 7.61], [4.29, 2.95, 7.66], [11.06, 4.26, 7.64], [4.29, 5.57, 7.64], [11.04, 6.86, 7.64], [6.54, 4.26, 7.64], [8.78, 5.58, 7.66], [6.5, 6.86, 7.61], [5.39, 6.19, 9.89], [7.63, 7.46, 9.78], [0.97, 0.98, 9.93], [9.8, 6.28, 9.9], [12.1, 7.54, 9.92], [5.44, 1.06, 9.79], [3.28, 2.23, 9.89], [5.46, 3.59, 10.02], [3.2, 4.79, 9.78], [7.68, 2.34, 9.9], [9.87, 3.73, 9.78], [7.61, 4.93, 9.99], [4.27, 2.97, 13.93], [5.81, 5.57, 13.98], [7.32, 8.18, 14.04], [7.29, 2.94, 14.0], [8.83, 5.53, 13.95], [10.28, 8.17, 14.08], [10.33, 2.93, 14.17], [11.82, 5.57, 14.17], [13.33, 8.17, 14.21], [4.3, 1.25, 14.66], [5.79, 3.82, 14.6], [7.34, 6.42, 14.61], [7.32, 1.18, 14.72], [8.83, 3.8, 14.69], [10.32, 6.41, 14.72], [1.29, 1.21, 14.74], [2.77, 3.84, 14.72], [4.28, 6.44, 14.74], [4.31, 1.23, 16.54], [5.8, 3.82, 16.49], [7.31, 6.42, 16.5], [7.3, 1.21, 16.58], [8.8, 3.83, 16.56], [10.3, 6.44, 16.59], [1.3, 1.2, 16.61], [2.8, 3.82, 16.59], [4.3, 6.42, 16.6], [4.3, 2.96, 17.22], [5.81, 5.55, 17.2], [7.31, 8.17, 17.18], [7.29, 2.96, 17.21], [8.8, 5.56, 17.21], [10.3, 8.18, 17.24], [10.32, 2.95, 17.19], [11.82, 5.56, 17.24], [13.31, 8.17, 17.21], [4.31, 2.95, 19.09], [5.8, 5.55, 19.08], [7.31, 8.17, 19.05], [7.3, 2.95, 19.08], [8.81, 5.57, 19.08], [10.3, 8.17, 19.12], [10.32, 2.96, 19.06], [11.82, 5.56, 19.12], [13.3, 8.17, 19.08], [4.3, 1.21, 19.75], [5.8, 3.82, 19.76], [7.31, 6.44, 19.71], [7.32, 1.21, 19.76], [8.82, 3.82, 19.7], [10.31, 6.43, 19.78], [1.3, 1.21, 19.66], [2.79, 3.82, 19.74], [4.3, 6.43, 19.75], [10.53, 7.89, 12.34], [3.72, 3.39, 12.22], [10.29, 2.75, 11.96], [2.58, 0.64, 12.3], [5.32, 5.89, 12.3], [9.43, 5.13, 12.25], [7.79, 2.6, 12.33], [8.81, 0.33, 12.06], [11.84, 5.78, 11.96], [8.81, 8.17, 11.34]], "top_of_the_easiest_route_A": [[9.97, 1.0, 24.8], [3.21, 2.31, 24.91], [9.95, 3.62, 24.79], [5.44, 1.0, 24.95], [7.7, 2.29, 24.82], [5.39, 3.58, 24.9], [12.21, 4.9, 24.95], [5.43, 6.22, 24.81], [12.15, 7.5, 24.74], [7.68, 4.9, 24.84], [9.95, 6.22, 24.81], [7.7, 7.52, 24.8], [4.28, 1.22, 21.63], [5.8, 3.82, 21.65], [7.31, 6.45, 21.56], [7.33, 1.23, 21.64], [8.83, 3.82, 21.56], [10.3, 6.43, 21.68], [10.33, 1.21, 21.51], [11.82, 3.8, 21.62], [13.35, 6.43, 21.63], [4.3, 2.95, 22.34], [5.85, 5.56, 22.3], [7.25, 8.18, 22.23], [7.34, 3.0, 22.3], [8.76, 5.53, 22.29], [10.31, 8.2, 22.34], [10.3, 2.91, 22.22], [11.84, 5.55, 22.33], [13.35, 8.19, 22.27], [5.4, 6.22, 0.88], [7.66, 7.52, 0.88], [0.88, 0.98, 0.87], [9.92, 6.22, 0.9], [12.19, 7.53, 0.82], [5.41, 0.99, 0.88], [3.15, 2.3, 0.94], [5.42, 3.61, 0.87], [3.14, 4.91, 0.87], [7.67, 2.3, 0.88], [9.93, 3.61, 0.87], [7.65, 4.9, 0.84], [6.53, 4.26, 3.14], [8.8, 5.57, 3.12], [6.51, 6.86, 3.13], [11.05, 4.26, 3.15], [4.28, 5.57, 3.12], [11.03, 6.86, 3.12], [4.28, 0.34, 3.15], [6.55, 1.65, 3.12], [4.27, 2.95, 3.14], [8.8, 0.34, 3.13], [2.02, 1.64, 3.14], [8.78, 2.94, 3.12], [7.67, 2.29, 5.38], [9.92, 3.6, 5.38], [7.65, 4.91, 5.37], [3.14, 2.3, 5.39], [5.42, 3.61, 5.39], [3.13, 4.91, 5.37], [9.91, 6.2, 5.4], [12.17, 7.52, 5.39], [5.39, 0.97, 5.39], [5.39, 6.22, 5.39], [7.66, 7.52, 5.39], [0.87, 0.98, 5.39], [8.78, 0.33, 7.66], [2.02, 1.62, 7.63], [8.75, 2.95, 7.63], [4.28, 0.32, 7.63], [6.55, 1.65, 7.62], [4.27, 2.92, 7.58], [11.04, 4.26, 7.64], [4.27, 5.56, 7.65], [11.02, 6.86, 7.65], [6.52, 4.25, 7.58], [8.76, 5.57, 7.69], [6.52, 6.85, 7.69], [5.36, 6.15, 9.88], [7.64, 7.44, 10.1], [0.94, 0.95, 9.87], [9.88, 6.24, 9.92], [12.1, 7.54, 9.9], [5.39, 1.02, 9.82], [3.16, 2.24, 9.77], [5.44, 3.61, 9.73], [3.2, 4.72, 9.83], [7.65, 2.33, 9.88], [9.84, 3.69, 9.73], [7.59, 4.9, 10.36], [4.29, 2.98, 14.06], [5.82, 5.58, 13.98], [7.33, 8.16, 14.03], [7.34, 3.0, 14.0], [8.87, 5.55, 13.97], [10.33, 8.21, 14.07], [10.37, 2.94, 14.16], [11.84, 5.59, 14.11], [13.34, 8.2, 14.21], [4.31, 1.23, 14.68], [5.82, 3.84, 14.63], [7.36, 6.42, 14.62], [7.36, 1.24, 14.72], [8.88, 3.82, 14.72], [10.35, 6.45, 14.69], [1.32, 1.22, 14.73], [2.79, 3.87, 14.72], [4.28, 6.46, 14.73], [4.32, 1.22, 16.55], [5.82, 3.83, 16.51], [7.33, 6.43, 16.5], [7.32, 1.24, 16.59], [8.82, 3.84, 16.58], [10.33, 6.46, 16.57], [1.32, 1.21, 16.6], [2.82, 3.85, 16.6], [4.31, 6.43, 16.6], [4.32, 2.97, 17.21], [5.82, 5.57, 17.2], [7.32, 8.17, 17.19], [7.32, 2.97, 17.22], [8.83, 5.58, 17.21], [10.32, 8.19, 17.24], [10.35, 2.96, 17.2], [11.83, 5.58, 17.24], [13.33, 8.18, 17.21], [4.32, 2.96, 19.09], [5.81, 5.56, 19.08], [7.32, 8.17, 19.06], [7.31, 2.96, 19.09], [8.82, 5.58, 19.08], [10.31, 8.18, 19.12], [10.34, 2.96, 19.07], [11.82, 5.57, 19.12], [13.31, 8.18, 19.08], [4.31, 1.22, 19.74], [5.81, 3.83, 19.76], [7.32, 6.44, 19.71], [7.33, 1.22, 19.75], [8.83, 3.83, 19.7], [10.32, 6.44, 19.78], [1.3, 1.21, 19.66], [2.8, 3.82, 19.74], [4.31, 6.44, 19.75], [10.69, 8.26, 12.32], [3.87, 3.04, 12.3], [10.38, 2.73, 11.93], [2.43, 0.45, 12.26], [5.34, 5.94, 12.31], [9.3, 5.09, 12.24], [7.9, 2.79, 12.31], [8.78, 0.38, 12.04], [11.86, 5.82, 11.93], [4.98, 1.71, 11.55]]}, "run_times": ["search for forms and paths on the learned potential PET-MAD (154 atoms): 2,666 s on 16 vCPUs (Intel Xeon).", "r²SCAN relaxations of forms, paths and saddles in the DFT code, 15 runs (154 atoms): 14 to 175 s each on one H100.", "force constants on the learned potential PET-MAD, from which DFT's optimiser starts, 9 runs (154 atoms): 59 to 231 s each on 8 vCPUs (AMD EPYC, Intel Xeon).", "search for forms and paths on the learned potential PET-MAD, 20 runs (82 to 154 atoms): 27 to 1,351 s each on 8 vCPUs (AMD EPYC, Intel Xeon).", "r²SCAN single point, with a search for lower electronic states, in the DFT code, 15 runs (154 to 433 atoms): 43 to 92 s each on one H100.", "PBEsol stresses of the perfect crystal, for its lattice, in the DFT code (3 atoms): 20 s on 16 vCPUs (AMD EPYC).", "PBEsol single point, with a search for lower electronic states, in the DFT code, 6 runs (154 to 433 atoms): 24 to 34 s each on one H100.", "RPBE stresses of the perfect crystal, for its lattice, in the DFT code (3 atoms): 19 s on 16 vCPUs (AMD EPYC).", "RPBE single point, with a search for lower electronic states, in the DFT code, 6 runs (154 to 433 atoms): 22 to 35 s each on one H100.", "r²SCAN single point, with a search for lower electronic states, in the DFT code (153 atoms): 66 s on one H200.", "PBEsol single point, with a search for lower electronic states, in the DFT code (153 atoms): 22 s on one H200.", "RPBE single point, with a search for lower electronic states, in the DFT code (153 atoms): 23 s on one H200.", "r²SCAN relaxations of forms, paths and saddles in the DFT code, 8 runs (82 atoms): 98 to 4,771 s each on 8 vCPUs (AMD EPYC, Intel Xeon).", "r²SCAN single point, with a search for lower electronic states, in the DFT code, 6 runs (81 to 82 atoms): 231 to 675 s each on 8 vCPUs (AMD EPYC, Intel Xeon).", "PBEsol single point, with a search for lower electronic states, in the DFT code, 5 runs (81 to 82 atoms): 141 to 178 s each on 8 vCPUs (AMD EPYC, Intel Xeon).", "RPBE single point, with a search for lower electronic states, in the DFT code, 5 runs (81 to 82 atoms): 179 to 264 s each on 8 vCPUs (AMD EPYC, Intel Xeon).", "r²SCAN relaxation (82 atoms): 51 s on 8 vCPUs (AMD EPYC).", "rev-vdW-DF2 stresses of the perfect crystal, for its lattice, in the DFT code (3 atoms): 36 s on 16 vCPUs (Intel Xeon).", "rev-vdW-DF2 single point, with a search for lower electronic states, in the DFT code, 2 runs (81 to 82 atoms): 119 to 213 s each on 8 vCPUs (AMD EPYC, Intel Xeon).", "r²SCAN relaxation, 2 runs (433 atoms): 17 to 21 s each on one H100.", "rev-vdW-DF2 single point, with a search for lower electronic states, in the DFT code, 3 runs (432 to 433 atoms): 28 to 34 s each on one H100."]}